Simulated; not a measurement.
{"formula": "Sr2RhH7", "space_group": "C2/c", "property": "orbital make-up of the electronic states", "method": {"name": "r²SCAN, with Löwdin's projections of the states", "program": "our DFT code", "known_error": "In our tests on 61 crystals, our DFT code and VASP agreed within 0.05 eV on a centre and 1 point on a share nine times in ten, but another choice of orbitals often changes a share by 10 to 60% of itself, and typically moves a centre by 0.1 eV, or by 0.3 for an early metal's d and 0.7 for a metal's p."}, "notes": ["Our DFT code projects the states on free atoms' orbitals, made orthogonal by Löwdin's method, and our own script averages over energy, so counts and shares are approximate.", "A shell's centre is the mean energy of the middle 80% of its filled states, over all its element's atoms, and its marks are the means around their 10% and 90% points. Its count includes its share of the bonds, so a formally empty shell has one too.", "Energies are from the valence-band top, and states are counted down to −12 eV. A shell may have gaps between its marks, so its centre is a mean and needn't be a level. Weight in a distant band can pull a mark far out, and the centre too.", "The shares of the highest filled and the lowest empty state are means over any states that are degenerate with them. Those within 0.3 eV can differ, since a flatter band nearby can outweigh that state.", "The rest of the states lies in shells that aren't named, such as most elements' outer s, or in no orbital, as between the atoms. Most metals' empty p shells aren't projected on, so their neighbours' counts and shares take in part of that weight.", "The empty d shell of Sr is projected on for the shares, and not for the counts.", "The d shell of Sr is wide enough to take in part of the neighbours' states, so its weight in the filled states can be too high.", "The remaining notes are on the crystal's structure and ground state.", "The gap in r²SCAN is typically 20 to 30% too narrow, by our tests."], "values": {"filled_shells": {"Rh 4d": {"electrons_per_atom": 8.3, "centre_eV": -1.62, "lower_mark_eV": -4.2, "upper_mark_eV": -0.6}, "H 1s": {"electrons_per_atom": 1.4, "centre_eV": -2.17, "lower_mark_eV": -4.6, "upper_mark_eV": -0.6}}, "shares_within_0.3_eV_of_the_valence_band_top_percent": {"H 1s": 57, "Sr 4d": 22, "Rh 4d": 19, "the rest": 2}, "shares_within_0.3_eV_of_the_conduction_band_bottom_percent": {"Sr 4d": 48, "Rh 4d": 28, "H 1s": 17, "the rest": 7}, "shares_of_the_highest_filled_state_percent": {"H 1s": 61, "Sr 4d": 20, "Rh 4d": 18, "the rest": 2}, "shares_of_the_lowest_empty_state_percent": {"Sr 4d": 43, "Rh 4d": 29, "H 1s": 19, "the rest": 9}}, "structure": {"cell": {"a": 13.575, "b": 9.613, "c": 8.082, "beta": 114.06}, "sites": [["Sr", "8f", 0.0948, 0.1679, 0.0258], ["Sr", "8f", 0.1426, 0.4277, 0.4736], ["Rh", "8f", 0.17, 0.1463, 0.6978], ["H", "8f", 0.0527, 0.4001, 0.1271], ["H", "8f", 0.0799, 0.0433, 0.7216], ["H", "8f", 0.0999, 0.1484, 0.4743], ["H", "8f", 0.1018, 0.2849, 0.7227], ["H", "8f", 0.237, 0.0087, 0.6827], ["H", "8f", 0.2371, 0.2541, 0.3255], ["H", "8f", 0.2439, 0.1442, 0.9172]], "relaxed_in": "r²SCAN", "starting_structure": "a guess, made by putting other elements into another crystal's structure, and relaxing or resizing it with learned potentials"}, "ground_state": {"method": "r²SCAN", "program": "our DFT code", "energy_above_hull_meV_per_atom": 0, "magnetic_order": "none"}, "run_times": {"this_property": ["Our DFT code, r²SCAN single point with density of states, 2 runs (40 atoms, 4×4×4 k-mesh, 8×8×8 k-mesh for the density of states): 46 s to 2.2 min each on 16 vCPUs.", "Of these, the runs added for the analysis of the shells (methods run: r²SCAN) used 35 vCPU-minutes.", "Of these, the runs added for the analysis of the band edges (methods run: r²SCAN) used 12 vCPU-minutes.", "A calculation may also rest on runs that weren't added for it."]}}